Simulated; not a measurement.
{"property": "energy of slip along a plane", "host": "Al", "host_structure": "fcc", "slip": "slip by 1/6[1 1 -2] on (1 1 1)", "condition": "−2% of biaxial strain", "series": ["The slip by 1/6[1 1 -2] on (1 1 1) in fcc Al, by biaxial strain"], "definition": "It's the generalised stacking-fault energy: the excess over the perfect crystal, for each unit of area, as the crystal above a plane slips on that below. Its highest value is the unstable fault energy, and isn't a dislocation's Peierls barrier. On the straight path the atoms and the cell relax only along the normal. No atom relaxes along the vector, and the plane keeps its smallest cell, so a lower route may exist. The strain lies in the fault's plane, and the crystal is free along the normal.", "method": "r²SCAN, with plane waves and PAW, in a leaning periodic cell of 9 atoms with no vacuum, and one slip plane in its 21 Å. The learned potential PET-MAD mapped 77 shifts, up to 0.6 Å to either side of the straight path, in the unstrained neutral crystal. It found no route over 4% lower, and r²SCAN's top fell by under 2% when it was shaken and freed sideways. The plane waves faded out smoothly about a cutoff of 300 eV, with Gaussian smearing of 0.2 eV, and energies are taken to zero width. It was relaxed on 24×24×3 k-points, and its energy is on 44×44×6. The DFT code's search for lower electronic states ran on each final structure, and included magnetic ones. PBEsol, RPBE and LDA repeated the highest points and the end as single points on r²SCAN's structures, at 300, 300 and 300 eV. The structures were scaled by 1.005 for PBEsol, 1.018 for RPBE and 0.997 for LDA, which brings the pure host to that functional's own volume. There is no spin–orbit coupling, and no vibration or temperature. Neighbours are listed out to 3.45 Å, or to 1.22 times the nearest one's distance if that is more.", "known_errors": "The energy of slip hasn't been checked against measurements. Cells half as long again moved six curves' tops by 0.3% on average. A search on a wider grid, with about four times the points, found no lower unbroken path for any of 20 curves drawn at random. The effect of strain or of carriers hasn't been checked against measurements.", "geometry_r2SCAN": {"vector_in_the_printed_cells_ang": [1.384, 0.799, 0.0], "its_length_ang": 1.598, "gap_between_the_atomic_planes_ang": 2.343}, "straight_path": {"highest_energy_mJ_per_m2": {"r2SCAN": 218, "PBEsol": 167, "RPBE": 152, "LDA": 169}, "agreement": "The methods agree on the sign. They span 66, or 37% of their mean size.", "its_share_of_the_vector": 0.62, "steepest_slope_r2SCAN_GPa": 3.47, "curve_r2SCAN": {"share_of_the_vector": [0.1, 0.2, 0.3, 0.4, 0.5, 0.6, 0.62, 0.7, 0.8, 0.9, 1.0], "energy_mJ_per_m2": [19.7, 66.2, 121, 169, 203, 217, 218, 213, 194, 172, 161], "restoring_stress_GPa": [2.27, 3.32, 3.34, 2.62, 1.52, 0.3, 0.06, -0.76, -1.39, -1.2, 0.0], "expansion_along_the_normal_ang": [0.01, 0.03, 0.05, 0.07, 0.08, 0.08, 0.08, 0.07, 0.06, 0.04, 0.04], "shortest_distance_across_the_plane_ang": ["Al–Al 2.80", "Al–Al 2.79", "Al–Al 2.78", "Al–Al 2.79", "Al–Al 2.79", "Al–Al 2.79", "Al–Al 2.79", "Al–Al 2.80", "Al–Al 2.81", "Al–Al 2.83", "Al–Al 2.86"]}, "at_the_highest_point_r2SCAN": {"on_the_coarser_mesh_mJ_per_m2": 220, "nearest_inequivalent_atoms": [{"element": "Al", "height_ang": -3.56, "neighbours_ang": "6 Al at 2.768, 3 Al at 2.833, 3 Al at 2.842", "bader_charge_e": 0.01}, {"element": "Al", "height_ang": -1.21, "neighbours_ang": "6 Al at 2.768, 2 Al at 2.794, 3 Al at 2.842, 1 Al at 3.274", "bader_charge_e": -0.01}], "cell_ang": [[2.768, 0.0, 0.0], [1.384, 2.397, 0.0], [0.858, 0.495, 21.172]], "atoms_ang": ["Al 1.384 0.799 1.126", "Al 2.768 1.598 3.470", "Al 4.153 2.397 5.809", "Al 1.384 0.799 8.159", "Al 3.627 2.094 10.578", "Al 0.858 0.495 12.929", "Al 2.242 1.295 15.268", "Al 3.627 2.094 17.611", "Al 0.858 0.495 19.954"]}}, "energy_at_the_straight_path's_end_mJ_per_m2": {"r2SCAN": 161, "PBEsol": 125, "RPBE": 117, "LDA": 131}, "perfect_crystal_r2SCAN": {"space_group": "Fm-3m (225)", "unstrained_cell_to_which_the_indices_refer": {"a_ang": 3.995, "b_ang": 3.995, "c_ang": 3.995, "alpha": 90.0, "beta": 90.0, "gamma": 90.0}, "bulk_modulus_at_fixed_shape_and_sites_GPa": 92, "stress_xx_yy_zz_GPa_tension_positive": [-3.8, -3.8, 0.0], "atoms": [{"element": "Al", "neighbours_ang": "6 Al at 2.768, 6 Al at 2.836", "bader_charge_e": 0.0}]}, "run_times": ["r²SCAN relaxation of the perfect crystal, in the DFT code (1 atoms): 9 s on 8 vCPUs (AMD EPYC).", "a search of paths of slip on the learned potential PET-MAD (6 atoms): 17 s on 16 vCPUs (Intel Xeon).", "r²SCAN single points of the perfect crystal, in the DFT code (9 atoms): 43 s on 8 vCPUs (AMD EPYC).", "r²SCAN relaxations and single points along a slip, in the DFT code, 3 runs (9 atoms): 51 to 462 s each on 16 vCPUs (AMD EPYC).", "PBEsol search for the perfect crystal's volume, in the DFT code (1 atoms): 4 s on 8 vCPUs (AMD EPYC).", "PBEsol single points on r²SCAN's structures, in the DFT code (9 atoms): 46 s on 16 vCPUs (AMD EPYC).", "RPBE search for the perfect crystal's volume, in the DFT code (1 atoms): 5 s on 8 vCPUs (AMD EPYC).", "RPBE single points on r²SCAN's structures, in the DFT code (9 atoms): 49 s on 16 vCPUs (AMD EPYC).", "LDA search for the perfect crystal's volume, in the DFT code (1 atoms): 4 s on 8 vCPUs (AMD EPYC).", "LDA single points on r²SCAN's structures, in the DFT code (9 atoms): 48 s on 16 vCPUs (AMD EPYC)."]}